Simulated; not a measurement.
{"formula": "Sc2AgGa3", "space_group": "P3m1", "property": "Bader charges", "method": {"name": "r²SCAN, with Bader's analysis of the density", "program": "our DFT code", "known_error": "In our tests on over 100 crystals, our DFT code's and VASP's mean charges of an element differed by 0.01 e in the median, and by about 0.3 e at most, in perchlorates, where our DFT code's match a calculation with all the electrons."}, "notes": ["Sites are numbered by element in the order of the structure's list, and are given only where an element's atoms differ by 0.05 e or more.", "A Bader charge is not an oxidation state: in a salt it's usually smaller, and in an alloy it also counts how the atoms share the space.", "Our own script averages the atoms' charges, and gives any maximum of the density on a bond between two like atoms of a non-metal or metalloid to those atoms.", "Electrons between the atoms, as in an electride, count as an atom's unless the density has a maximum there."], "structure": {"cell": {"a": 4.338, "c": 6.763}, "sites": [["Sc", "1a", 0, 0, 0], ["Sc", "1a", 0, 0, 0.4822], ["Ag", "1b", "1/3", "2/3", 0.198], ["Ga", "1b", "1/3", "2/3", 0.7891], ["Ga", "1c", "2/3", "1/3", 0.2783], ["Ga", "1c", "2/3", "1/3", 0.6868]], "relaxed_in": "r²SCAN", "starting_structure": "a guess, made by putting other elements into another crystal's structure, and relaxing or resizing it with learned potentials"}, "values": {"mean_charges_e": {"Sc": 1.51, "Ag": -1.08, "Ga": -0.65}, "charges_of_unlike_sites_e": {"Ga1": -0.68, "Ga2": -0.55, "Ga3": -0.72}, "mean_basin_volumes_Å3": {"Sc": 12.0, "Ag": 22.9, "Ga": 21.1}}, "ground_state": {"method": "r²SCAN", "program": "our DFT code", "energy_above_hull_meV_per_atom": 0, "magnetic_order": "none"}, "run_times": {"this_property": ["Our DFT code, r²SCAN single point with Bader charges (6 atoms, 972 k-points): 28 s on 4 vCPUs (AMD EPYC)."]}}